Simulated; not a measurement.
{"formula": "Mg3B7O13F", "space_group": "R3c", "property": "infrared spectrum", "method": {"name": "r²SCAN, from the harmonic vibrations at Γ and the Born charges", "program": "dft", "known_error": "In our tests of r²SCAN on 200 measured infrared and Raman lines of 41 crystals, half of the frequencies were within 1.6% and nine in ten within 7%, soft ones worst, but no intensity was compared with a measurement."}, "notes": ["By symmetry, the optical modes are 23A1 + 47E, seen in both Raman and infrared spectra; and 24A2, seen in neither.", "Only a few kinds of bond are examined in naming a mode's motion, so it may also stretch others.", "The lines are at their harmonic, transverse frequencies. Stability away from Γ wasn't calculated. Intensities are areas, averaged over directions and for a mole of the formula as it's written. A relative one has the largest as 100, and is null where symmetry forbids the line. Brackets give the direction of the field that is absorbed. Only the main shares of the kinetic energy are given.", "The remaining notes are on the crystal's structure and ground state.", "The gap in r²SCAN is typically 20 to 30% too narrow, by our tests."], "caution": "Some of these results are doubtful; see the notes after them.", "values": {"infrared_active_lines": 70, "strongest_line_cm-1": 948, "its_intensity_km_per_mol": 2235, "total_intensity_km_per_mol": 19794, "highest_polar_longitudinal_frequency_cm-1": 1432, "lines": [{"frequency_cm-1": 158, "symmetry": "E (⊥ c)", "relative_intensity": 0, "raman_active": true, "kinetic_energy": "Mg 41%, O 37%"}, {"frequency_cm-1": 177, "symmetry": "E (⊥ c)", "relative_intensity": 0, "raman_active": true, "kinetic_energy": "O 70%, B 17%"}, {"frequency_cm-1": 181, "symmetry": "A1 (∥ c)", "relative_intensity": 0, "raman_active": true, "kinetic_energy": "O 83%, B 16%"}, {"frequency_cm-1": 191, "symmetry": "A2", "relative_intensity": null, "raman_active": false, "kinetic_energy": "F 75%, Mg 19%"}, {"frequency_cm-1": 204, "symmetry": "A1 (∥ c)", "relative_intensity": 0, "raman_active": true, "kinetic_energy": "F 55%, O 32%"}, {"frequency_cm-1": 211, "symmetry": "E (⊥ c)", "relative_intensity": 4, "raman_active": true, "kinetic_energy": "O 58%, Mg 27%"}, {"frequency_cm-1": 215, "symmetry": "A2", "relative_intensity": null, "raman_active": false, "kinetic_energy": "O 61%, B 23%"}, {"frequency_cm-1": 226, "symmetry": "E (⊥ c)", "relative_intensity": 0, "raman_active": true, "kinetic_energy": "O 53%, Mg 29%"}, {"frequency_cm-1": 227, "symmetry": "A2", "relative_intensity": null, "raman_active": false, "kinetic_energy": "O 55%, Mg 34%"}, {"frequency_cm-1": 230, "symmetry": "E (⊥ c)", "relative_intensity": 0, "raman_active": true, "kinetic_energy": "Mg 66%, O 20%"}, {"frequency_cm-1": 231, "symmetry": "A1 (∥ c)", "relative_intensity": 0, "raman_active": true, "kinetic_energy": "O 53%, B 20%, F 19%"}, {"frequency_cm-1": 239, "symmetry": "E (⊥ c)", "relative_intensity": 0, "raman_active": true, "kinetic_energy": "O 46%, Mg 33%"}, {"frequency_cm-1": 264, "symmetry": "E (⊥ c)", "relative_intensity": 2, "raman_active": true, "kinetic_energy": "Mg 38%, O 31%, F 25%"}, {"frequency_cm-1": 270, "symmetry": "E (⊥ c)", "relative_intensity": 0, "raman_active": true, "kinetic_energy": "Mg 66%, O 16%, F 15%"}, {"frequency_cm-1": 283, "symmetry": "A2", "relative_intensity": null, "raman_active": false, "kinetic_energy": "O 80%, Mg 15%"}, {"frequency_cm-1": 289, "symmetry": "E (⊥ c)", "relative_intensity": 21, "raman_active": true, "kinetic_energy": "Mg 44%, F 43%"}, {"frequency_cm-1": 291, "symmetry": "A1 (∥ c)", "relative_intensity": 0, "raman_active": true, "kinetic_energy": "Mg 84%"}, {"frequency_cm-1": 300, "symmetry": "A1 (∥ c)", "relative_intensity": 16, "raman_active": true, "kinetic_energy": "Mg 76%"}, {"frequency_cm-1": 300, "symmetry": "E (⊥ c)", "relative_intensity": 8, "raman_active": true, "kinetic_energy": "F 51%, Mg 24%, O 20%"}, {"frequency_cm-1": 315, "symmetry": "A1 (∥ c)", "relative_intensity": 10, "raman_active": true, "kinetic_energy": "Mg 61%, O 35%"}, {"frequency_cm-1": 325, "symmetry": "E (⊥ c)", "relative_intensity": 21, "raman_active": true, "kinetic_energy": "Mg 67%, O 21%"}, {"frequency_cm-1": 326, "symmetry": "A2", "relative_intensity": null, "raman_active": false, "kinetic_energy": "Mg 64%, F 18%, O 16%"}, {"frequency_cm-1": 335, "symmetry": "E (⊥ c)", "relative_intensity": 4, "raman_active": true, "kinetic_energy": "O 76%, Mg 19%"}, {"frequency_cm-1": 345, "symmetry": "A2", "relative_intensity": null, "raman_active": false, "kinetic_energy": "O 51%, Mg 33%"}, {"frequency_cm-1": 349, "symmetry": "E (⊥ c)", "relative_intensity": 0, "raman_active": true, "kinetic_energy": "O 84%"}, {"frequency_cm-1": 353, "symmetry": "A2", "relative_intensity": null, "raman_active": false, "kinetic_energy": "Mg 69%, O 27%"}, {"frequency_cm-1": 371, "symmetry": "A1 (∥ c)", "relative_intensity": 1, "raman_active": true, "kinetic_energy": "O 71%, Mg 19%"}, {"frequency_cm-1": 384, "symmetry": "E (⊥ c)", "relative_intensity": 1, "raman_active": true, "kinetic_energy": "O 57%, Mg 38%"}, {"frequency_cm-1": 385, "symmetry": "E (⊥ c)", "relative_intensity": 2, "raman_active": true, "kinetic_energy": "O 76%, B 16%"}, {"frequency_cm-1": 390, "symmetry": "A2", "relative_intensity": null, "raman_active": false, "kinetic_energy": "O 69%, Mg 22%"}, {"frequency_cm-1": 403, "symmetry": "A1 (∥ c)", "relative_intensity": 0, "raman_active": true, "kinetic_energy": "O 88%"}, {"frequency_cm-1": 408, "symmetry": "E (⊥ c)", "relative_intensity": 2, "raman_active": true, "kinetic_energy": "O 85%"}, {"frequency_cm-1": 454, "symmetry": "E (⊥ c)", "relative_intensity": 13, "raman_active": true, "kinetic_energy": "O 75%, Mg 17%"}, {"frequency_cm-1": 463, "symmetry": "A2", "relative_intensity": null, "raman_active": false, "kinetic_energy": "O 77%"}, {"frequency_cm-1": 470, "symmetry": "E (⊥ c)", "relative_intensity": 0, "raman_active": true, "kinetic_energy": "O 76%"}, {"frequency_cm-1": 471, "symmetry": "A1 (∥ c)", "relative_intensity": 4, "raman_active": true, "kinetic_energy": "O 79%"}, {"frequency_cm-1": 476, "symmetry": "E (⊥ c)", "relative_intensity": 0, "raman_active": true, "kinetic_energy": "O 79%, B 17%"}, {"frequency_cm-1": 491, "symmetry": "E (⊥ c)", "relative_intensity": 0, "raman_active": true, "kinetic_energy": "O 81%, B 16%"}, {"frequency_cm-1": 504, "symmetry": "A2", "relative_intensity": null, "raman_active": false, "kinetic_energy": "O 85%"}, {"frequency_cm-1": 526, "symmetry": "A2", "relative_intensity": null, "raman_active": false, "kinetic_energy": "O 67%, B 33%"}, {"frequency_cm-1": 530, "symmetry": "E (⊥ c)", "relative_intensity": 0, "raman_active": true, "kinetic_energy": "O 78%, B 16%"}, {"frequency_cm-1": 547, "symmetry": "A1 (∥ c)", "relative_intensity": 0, "raman_active": true, "kinetic_energy": "O 86%"}, {"frequency_cm-1": 555, "symmetry": "A2", "relative_intensity": null, "raman_active": false, "kinetic_energy": "O 74%, B 16%"}, {"frequency_cm-1": 569, "symmetry": "A1 (∥ c)", "relative_intensity": 2, "raman_active": true, "kinetic_energy": "O 64%, B 32%"}, {"frequency_cm-1": 570, "symmetry": "E (⊥ c)", "relative_intensity": 1, "raman_active": true, "kinetic_energy": "O 74%, B 22%"}, {"frequency_cm-1": 589, "symmetry": "E (⊥ c)", "relative_intensity": 0, "raman_active": true, "kinetic_energy": "O 58%, B 41%"}, {"frequency_cm-1": 590, "symmetry": "A2", "relative_intensity": null, "raman_active": false, "kinetic_energy": "O 70%, B 30%"}, {"frequency_cm-1": 602, "symmetry": "E (⊥ c)", "relative_intensity": 0, "raman_active": true, "kinetic_energy": "O 78%, B 20%"}, {"frequency_cm-1": 626, "symmetry": "E (⊥ c)", "relative_intensity": 9, "raman_active": true, "kinetic_energy": "O 68%, B 30%"}, {"frequency_cm-1": 635, "symmetry": "A2", "relative_intensity": null, "raman_active": false, "kinetic_energy": "O 52%, B 47%"}, {"frequency_cm-1": 638, "symmetry": "A1 (∥ c)", "relative_intensity": 7, "raman_active": true, "kinetic_energy": "O 71%, B 29%"}, {"frequency_cm-1": 641, "symmetry": "E (⊥ c)", "relative_intensity": 3, "raman_active": true, "kinetic_energy": "O 54%, B 44%"}, {"frequency_cm-1": 649, "symmetry": "A1 (∥ c)", "relative_intensity": 4, "raman_active": true, "kinetic_energy": "O 65%, B 33%"}, {"frequency_cm-1": 671, "symmetry": "A1 (∥ c)", "relative_intensity": 0, "raman_active": true, "kinetic_energy": "O 68%, B 32%"}, {"frequency_cm-1": 681, "symmetry": "A2", "relative_intensity": null, "raman_active": false, "kinetic_energy": "O 77%, B 23%"}, {"frequency_cm-1": 684, "symmetry": "E (⊥ c)", "relative_intensity": 6, "raman_active": true, "kinetic_energy": "B 57%, O 43%"}, {"frequency_cm-1": 719, "symmetry": "E (⊥ c)", "relative_intensity": 16, "raman_active": true, "kinetic_energy": "O 85%"}, {"frequency_cm-1": 736, "symmetry": "E (⊥ c)", "relative_intensity": 9, "raman_active": true, "kinetic_energy": "O 81%, B 18%"}, {"frequency_cm-1": 754, "symmetry": "A2", "relative_intensity": null, "raman_active": false, "kinetic_energy": "O 73%, B 26%"}, {"frequency_cm-1": 772, "symmetry": "E (⊥ c)", "relative_intensity": 0, "raman_active": true, "kinetic_energy": "O 70%, B 29%", "motion": "stretches B–O"}, {"frequency_cm-1": 772, "symmetry": "A2", "relative_intensity": null, "raman_active": false, "kinetic_energy": "O 74%, B 26%"}, {"frequency_cm-1": 795, "symmetry": "A1 (∥ c)", "relative_intensity": 0, "raman_active": true, "kinetic_energy": "O 83%, B 16%"}, {"frequency_cm-1": 800, "symmetry": "E (⊥ c)", "relative_intensity": 1, "raman_active": true, "kinetic_energy": "O 84%, B 16%"}, {"frequency_cm-1": 806, "symmetry": "E (⊥ c)", "relative_intensity": 6, "raman_active": true, "kinetic_energy": "O 87%"}, {"frequency_cm-1": 859, "symmetry": "E (⊥ c)", "relative_intensity": 4, "raman_active": true, "kinetic_energy": "O 84%, B 16%"}, {"frequency_cm-1": 867, "symmetry": "A1 (∥ c)", "relative_intensity": 14, "raman_active": true, "kinetic_energy": "O 62%, B 37%"}, {"frequency_cm-1": 896, "symmetry": "E (⊥ c)", "relative_intensity": 43, "raman_active": true, "kinetic_energy": "O 75%, B 25%", "motion": "stretches B–O"}, {"frequency_cm-1": 926, "symmetry": "E (⊥ c)", "relative_intensity": 99, "raman_active": true, "kinetic_energy": "B 64%, O 36%", "motion": "stretches B–O"}, {"frequency_cm-1": 946, "symmetry": "E (⊥ c)", "relative_intensity": 15, "raman_active": true, "kinetic_energy": "B 55%, O 44%", "motion": "stretches B–O"}, {"frequency_cm-1": 948, "symmetry": "E (⊥ c)", "relative_intensity": 100, "raman_active": true, "kinetic_energy": "O 51%, B 49%", "motion": "stretches B–O"}, {"frequency_cm-1": 952, "symmetry": "A1 (∥ c)", "relative_intensity": 60, "raman_active": true, "kinetic_energy": "O 51%, B 49%", "motion": "stretches B–O"}, {"frequency_cm-1": 953, "symmetry": "A2", "relative_intensity": null, "raman_active": false, "kinetic_energy": "B 57%, O 43%", "motion": "stretches B–O"}, {"frequency_cm-1": 957, "symmetry": "A1 (∥ c)", "relative_intensity": 51, "raman_active": true, "kinetic_energy": "O 58%, B 42%", "motion": "stretches B–O"}, {"frequency_cm-1": 965, "symmetry": "A2", "relative_intensity": null, "raman_active": false, "kinetic_energy": "O 53%, B 47%", "motion": "stretches B–O"}, {"frequency_cm-1": 970, "symmetry": "E (⊥ c)", "relative_intensity": 2, "raman_active": true, "kinetic_energy": "O 61%, B 39%", "motion": "stretches B–O"}, {"frequency_cm-1": 983, "symmetry": "A1 (∥ c)", "relative_intensity": 69, "raman_active": true, "kinetic_energy": "B 59%, O 41%", "motion": "stretches B–O"}, {"frequency_cm-1": 983, "symmetry": "E (⊥ c)", "relative_intensity": 100, "raman_active": true, "kinetic_energy": "O 58%, B 42%", "motion": "stretches B–O"}, {"frequency_cm-1": 1030, "symmetry": "A2", "relative_intensity": null, "raman_active": false, "kinetic_energy": "O 57%, B 42%", "motion": "stretches B–O"}, {"frequency_cm-1": 1032, "symmetry": "A1 (∥ c)", "relative_intensity": 14, "raman_active": true, "kinetic_energy": "B 59%, O 41%", "motion": "stretches B–O"}, {"frequency_cm-1": 1066, "symmetry": "E (⊥ c)", "relative_intensity": 5, "raman_active": true, "kinetic_energy": "B 78%, O 22%", "motion": "stretches B–O"}, {"frequency_cm-1": 1069, "symmetry": "A1 (∥ c)", "relative_intensity": 4, "raman_active": true, "kinetic_energy": "B 83%, O 17%", "motion": "stretches B–O"}, {"frequency_cm-1": 1073, "symmetry": "A2", "relative_intensity": null, "raman_active": false, "kinetic_energy": "B 60%, O 40%", "motion": "stretches B–O"}, {"frequency_cm-1": 1090, "symmetry": "E (⊥ c)", "relative_intensity": 7, "raman_active": true, "kinetic_energy": "B 78%, O 22%", "motion": "stretches B–O"}, {"frequency_cm-1": 1097, "symmetry": "A1 (∥ c)", "relative_intensity": 3, "raman_active": true, "kinetic_energy": "B 51%, O 49%", "motion": "stretches B–O"}, {"frequency_cm-1": 1101, "symmetry": "E (⊥ c)", "relative_intensity": 0, "raman_active": true, "kinetic_energy": "B 64%, O 35%", "motion": "stretches B–O"}, {"frequency_cm-1": 1136, "symmetry": "E (⊥ c)", "relative_intensity": 0, "raman_active": true, "kinetic_energy": "B 70%, O 29%", "motion": "stretches B–O"}, {"frequency_cm-1": 1137, "symmetry": "A2", "relative_intensity": null, "raman_active": false, "kinetic_energy": "B 72%, O 27%", "motion": "stretches B–O"}, {"frequency_cm-1": 1159, "symmetry": "A1 (∥ c)", "relative_intensity": 12, "raman_active": true, "kinetic_energy": "B 68%, O 31%", "motion": "stretches B–O"}, {"frequency_cm-1": 1178, "symmetry": "E (⊥ c)", "relative_intensity": 21, "raman_active": true, "kinetic_energy": "B 81%, O 18%", "motion": "stretches B–O"}, {"frequency_cm-1": 1197, "symmetry": "A2", "relative_intensity": null, "raman_active": false, "kinetic_energy": "B 58%, O 42%", "motion": "stretches B–O"}, {"frequency_cm-1": 1207, "symmetry": "E (⊥ c)", "relative_intensity": 29, "raman_active": true, "kinetic_energy": "B 74%, O 26%", "motion": "stretches B–O"}, {"frequency_cm-1": 1213, "symmetry": "A2", "relative_intensity": null, "raman_active": false, "kinetic_energy": "B 72%, O 28%", "motion": "stretches B–O"}, {"frequency_cm-1": 1394, "symmetry": "E (⊥ c)", "relative_intensity": 56, "raman_active": true, "kinetic_energy": "B 73%, O 27%", "motion": "stretches B–O"}, {"frequency_cm-1": 1408, "symmetry": "E (⊥ c)", "relative_intensity": 0, "raman_active": true, "kinetic_energy": "B 73%, O 27%", "motion": "stretches B–O"}]}, "structure": {"cell": {"a": 8.46, "c": 21.13}, "sites": [["Mg", "18b", 0.059, 0.529, 0], ["B", "6a", 0, 0, 0.1122], ["B", "18b", 0.0055, 0.4996, 0.2591], ["B", "18b", 0.1009, 0.2053, 0.4807], ["O", "6a", 0, 0, 0.4975], ["O", "18b", 0.0226, 0.4389, 0.6971], ["O", "18b", 0.0272, 0.2268, 0.9219], ["O", "18b", 0.0679, 0.3719, 0.1391], ["O", "18b", 0.1642, 0.0055, 0.6146], ["F", "6a", 0, 0, 0.3064]], "relaxed_in": "r²SCAN", "starting_structure": "a guess, made by putting other elements into another crystal's structure, and relaxing or resizing it with learned potentials"}, "ground_state": {"method": "r²SCAN", "program": "dft", "energy_above_hull_meV_per_atom": 0, "magnetic_order": "none"}, "notes_on_the_results": {"notes": ["The second strongest line, at 983 cm⁻¹, is 100% as strong as the strongest, so a small error could make them change places.", "The Born charges, as means over directions and each element's atoms, are 2.12 for Mg, 2.34 for B, −1.66 for O and −1.14 for F. A line's dipole needn't follow from the mean Born charges, since their principal values run from 1.60 to 2.40 for Mg, from 1.31 to 2.84 for B and from −2.47 to −0.87 for O."]}, "run_times": {"this_property": ["r²SCAN DFPT Γ-point phonons, permittivity and Born charges with their ground state (48 atoms, 3×3×3 k-mesh, further k-points of its own for the field's response): 3.7 min on 16 vCPUs (Intel Xeon)."]}}